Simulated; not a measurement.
{"what": "One Ar atom of 50 eV hits bare monoclinic HfO₂(-111), at 30° from the normal, as an ion from a plasma would", "aimed_at": "point 2 of an evenly scattered sequence, travelling at 36° from the x axis", "series": "Other records change one of the energy, the projectile, the angle, the aim and the surface.", "method": "Born–Oppenheimer dynamics on r²SCAN forces from plane-wave PAW DFT in VASP, at a cutoff of 400 eV, with the PAW files O_GW_new, Hf_sv_GW and Ar_GW, the Γ point, Gaussian smearing of 0.08 eV and no dipole correction. Our script moved the atoms by velocity Verlet, with a varying time step. The slab was relaxed in r²SCAN, to forces of 0.03 eV/Å, and starts at rest, with no thermal or zero-point motion. The Ar arrives as a neutral atom with 50 eV far from the surface, and stands for an ion that has been neutralised on its way in. The atoms at the slab's back are on weak springs, with friction and a mass of at least 16 daltons, so that they take up the shock as a deep solid would. Atoms over 4.6 Å to the side of the first contact have a weaker friction, which takes up what would have spread sideways, unless the projectile has touched them or they're off their sites. Spin-polarised states are tried as atoms come loose. They're also tried every 70 steps while a bond is broken. If a trial's state is lower, and the atom or group that gains the moment is loose, that gets the difference back as motion, having been pulled back by too high a state. Otherwise the difference is lost. Whatever comes clear of the slab is taken out of the cell, and its energy is corrected for the rest of its way by calculating it and the slab apart. The run ends 60 fs after the last atom had 1 eV or was on its way out, or at a limit of time or steps. It goes on for up to 510 fs after the hardest collision while a halogen, or a projectile heavier than He, is driven in and most of the energy is potential, since it may then rebound. If a bond has changed, an atom other than H is over 2 Å from its place, or the slab has gained or lost an atom, it's then relaxed with its back held, which is a sudden quench.", "surface": "The slab was cut from the bulk crystal, with 3 trilayers, of which the lowest is held. Its back is bare and relaxed. For this impact it was thickened by 3.2 Å of its crystal. The cell is Hf₄₈O₉₆, over 131 Å², and 12.0 Å thick. Here only 27 atoms count as its back, and the rest are free.", "known_errors": "This is one trajectory, and no yield or mean. The first collision changes smoothly with the aim and the energy, but what leaves and what damage stays can change wholly with a shift of a few tenths of an Å, as a real surface's vibrations would bring. The surface is undamaged, where one under a plasma is soon disordered. The electrons stay in their ground state, so an ion's neutralisation energy and any heating of the electrons are left out. Along the part of its path that lies no more than 1 Å outside the slab, Lindhard and Scharff's formula puts the projectile's loss to them at 2.4 eV (5% of its energy), which is only a rough guide for so slow an atom, and ignores the slab's gap, which should lessen it. The usual cells' sizes and frictions were tested with the learned potential NEP89 and a ZBL repulsion, on 780 impacts of Ar at 25 to 75 eV on 13 surfaces, against cells of about 800 to 1,500 atoms, which for the amorphous ones were wider but no deeper. The projectile's fate was the same in 97%, and the energy that it kept differed by a mean 0.4% of the impact's. Where either cell lost an atom off its top, both lost as many in about 70%. The counts of broken bonds differed by 28% of their mean. This sort of impact hasn't been checked against measurements.", "depths": "Depths count down from the host's top, which is the highest atom of its own elements in the slab at rest, outside any loose molecule, and are negative above that. Bonds are judged by distance.", "first_atoms_near_the_line_of_flight_in_r²SCAN": [{"atom": "O", "depth_Å": 0.96, "off_the_line_by_Å": 1.97, "bonded_to": "3 Hf", "its_shortest_bond_Å": 2.05, "Bader_charge_e": -1.31}, {"atom": "Hf", "depth_Å": 1.48, "off_the_line_by_Å": 0.48, "bonded_to": "6 O", "its_shortest_bond_Å": 2.05, "Bader_charge_e": 2.61}, {"atom": "O", "depth_Å": 0.56, "off_the_line_by_Å": 1.75, "bonded_to": "3 Hf", "its_shortest_bond_Å": 2.11, "Bader_charge_e": -1.35}, {"atom": "O", "depth_Å": 2.18, "off_the_line_by_Å": 1.02, "bonded_to": "4 Hf", "its_shortest_bond_Å": 2.11, "Bader_charge_e": -1.36}], "outcome_in_r²SCAN": "The Ar is reflected, and keeps 26.91 eV (53.8% of its energy). Nothing else leaves within 390 fs. No bond is left broken or new.", "the_trajectory_in_r²SCAN": {"fs": 390, "steps": 177, "the_projectile's_greatest_depth_Å": 0.11, "its_closest_approaches_Å": {"Hf": 1.42, "O": 1.96}, "what_came_clear": [{"what": "Ar", "through": "the top", "clear_after_fs": 72, "kinetic_energy_far_away_eV": 26.91, "degrees_from_the_normal": 31, "turned_by_degrees": 119, "cost_of_the_rest_of_its_way_when_taken_out_eV": 0.01}], "greatest_kinetic_energy_of_one_of_the_slab's_atoms_eV": {"O": {"in_the_trajectory": 2.01, "from_a_head-on_collision_of_two_free_atoms": 40.84}, "Hf": {"in_the_trajectory": 17.78, "from_a_head-on_collision_of_two_free_atoms": 29.89}}, "where_the_energy_is_at_the_end_eV": {"the_motion_of_all_that_left": 26.91, "the_motion_of_all_that_stayed": 6.57, "potential_energy": 9.16, "taken_up_by_friction": 7.68, "lost_by_the_total's_error": -0.32}, "some_steps": {"columns": ["fs", "the projectile's depth, Å", "its kinetic energy, eV", "its nearest atom, Å", "the slab's kinetic energy, eV", "the potential energy, eV"], "rows": [[0.8, -3.2, 50.02, "O 3.67", 0.0, -0.02], [5.0, -2.64, 50.03, "O 3.31", 0.0, -0.02], [9.2, -2.08, 49.99, "O 3.05", 0.0, 0.02], [13.4, -1.51, 49.77, "O 2.67", 0.0, 0.23], [17.6, -0.96, 48.92, "O 2.30", 0.03, 1.05], [21.9, -0.4, 44.11, "Hf 1.95", 0.23, 5.6], [27.9, 0.11, 9.46, "Hf 1.42", 5.78, 35.11], [40.9, -0.84, 26.64, "O 2.47", 18.8, 4.73], [52.3, -1.95, 27.01, "Hf 3.50", 13.62, 9.54], [58.0, -2.5, 26.97, "O 3.80", 11.79, 11.38], [69.4, -3.62, 26.93, "O 4.52", 9.33, 13.84], [110.6, null, null, null, 8.36, 14.56], [362.6, null, null, null, 7.11, 9.41]]}}, "the_hardest_collision": {"about": "The step with the greatest force on the projectile, before anything had left. Its potential energy counts from the slab at rest and the projectile far away, and is a single point in each method on r²SCAN's structures.", "fs": 27.9, "depth_Å": 0.11, "nearest_atom": "Hf", "distance_Å": 1.42, "r²SCAN_force_eV_per_Å": 124.4, "the_projectile's_kinetic_energy_eV": 9.46, "potential_energy_eV": {"r²SCAN": 35.11, "r²SCAN+rVV10": 34.91, "PBEsol": 34.06, "RPBE": 35.9}, "the_methods'_spread": "1.84 eV, which is 4% of the impact's energy"}, "starting_structure": {"about": "36 atoms at and beneath the first contact, relaxed in r²SCAN. All places are in Cartesian Å, with x and y from the aim, and z from the host's top. The line of flight crosses x = y = 0 at z = 2.00.", "cell": [[11.87, 0.0, 0.0], [-4.945, 11.033, 0.0], [0.0, 0.0, 26.0]], "r²SCAN_gap_on_these_k-points_eV": 4.42, "atoms": ["O -0.51 -2.20 0.00", "O 0.15 5.15 0.00", "O -3.18 0.56 -0.44", "O 2.43 -3.12 -0.44", "O 3.09 4.24 -0.44", "O 3.02 0.48 -0.56", "O -3.25 -3.20 -0.56", "O -2.59 4.16 -0.56", "Hf -2.03 -1.33 -0.90", "Hf 4.23 2.35 -0.90", "O -0.75 0.35 -0.96", "O 0.04 2.67 -1.17", "O -0.62 -4.68 -1.17", "Hf -1.98 2.09 -1.18", "Hf 3.62 -1.58 -1.18", "Hf -5.03 0.66 -1.43", "Hf 0.58 -3.01 -1.43", "Hf 1.24 4.34 -1.43", "Hf 1.16 0.88 -1.48", "O 1.58 -1.12 -1.97", "O -4.02 2.55 -1.97", "O 2.39 2.46 -2.18", "O -3.88 -1.22 -2.18", "O -1.11 -2.08 -2.50", "O -1.93 1.74 -3.14", "O 3.68 -1.94 -3.14", "O 0.78 0.81 -3.54", "O 0.91 -2.97 -3.76", "Hf 1.93 -1.05 -4.08", "O 3.20 0.56 -4.22", "Hf 2.08 2.40 -4.30", "Hf -1.12 -2.53 -4.49", "O -2.25 -0.71 -4.62", "Hf -0.98 0.87 -4.77", "O 0.01 2.82 -5.07", "O 0.17 -0.96 -5.28"]}, "run_times": ["r²SCAN relaxation in VASP (144 atoms): 2,528 s on 32 vCPUs (Intel Xeon).", "single points of a free atom or molecule in VASP, in several spin states (r²SCAN) (1 atoms): 32 s on 16 vCPUs (AMD EPYC).", "a leg of a r²SCAN trajectory in VASP, 3 runs (145 atoms): 5,588 to 7,407 s each on 32 vCPUs (AMD EPYC, Intel Xeon).", "single points in VASP (r²SCAN, r²SCAN+rVV10, PBEsol, RPBE), 2 runs (144 to 145 atoms): 563 to 798 s each on 32 vCPUs (AMD EPYC, Intel Xeon).", "single points of a free atom or molecule in VASP, in several spin states (r²SCAN, r²SCAN+rVV10, PBEsol, RPBE) (1 atoms): 54 s on 16 vCPUs (AMD EPYC).", "r²SCAN relaxation in VASP, after an impact (144 atoms): 1,802 s on 32 vCPUs (Intel Xeon).", "r²SCAN single point in VASP, with Bader's charges by critic2 (144 atoms): 340 s on 32 vCPUs (Intel Xeon)."]}